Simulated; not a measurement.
{"formula": "Y2RhSn4", "space_group": "Amm2", "property": "electric field gradients and quadrupole couplings", "method": {"name": "r²SCAN", "program": "dft", "known_error": "In our tests on 74 crystals, 83 quadrupole couplings of various elements lay typically 10% from the measured ones, and within 25% four times in five, though small ones can be far off."}, "notes": ["The gradients are for atoms at rest. Vzz is the tensor's principal value of largest size. A site's number counts its element's sites in the structure's order.", "Spin–orbit coupling is left out, which can move the gradients at and beside Sn. In our tests it moved some heavy elements' by next to nothing, and Bi's in Bi₂Se₃ by over half."], "caution": "Some of these results are doubtful; see the notes after them.", "values": {"sites": {"Y1": {"Vzz_1e21_V_per_m2": 0.47, "asymmetry": 0.29}, "Y2": {"Vzz_1e21_V_per_m2": 2.23, "asymmetry": 0.09}, "Rh": {"Vzz_1e21_V_per_m2": -0.95, "asymmetry": 0.95, "Vzz_axis": "along a"}, "Sn1": {"Vzz_1e21_V_per_m2": 22.9, "asymmetry": 0.17}, "Sn2": {"Vzz_1e21_V_per_m2": 7.56, "asymmetry": 0.15}, "Sn3": {"Vzz_1e21_V_per_m2": -15.3, "asymmetry": 0.89}, "Sn4": {"Vzz_1e21_V_per_m2": 24.4, "asymmetry": 0.07}}}, "structure": {"cell": {"a": 4.458, "b": 4.471, "c": 17.355}, "sites": [["Y", "2a", 0, 0, 0], ["Y", "2b", 0.5, 0, 0.2128], ["Rh", "2a", 0, 0, 0.7924], ["Sn", "2a", 0, 0, 0.3681], ["Sn", "2a", 0, 0, 0.6466], ["Sn", "2b", 0.5, 0, 0.5376], ["Sn", "2b", 0.5, 0, 0.8678]], "relaxed_in": "r²SCAN", "starting_structure": "a guess, made by putting other elements into a structure that a learned potential had relaxed, and scaling its cell"}, "ground_state": {"method": "r²SCAN", "program": "dft", "energy_above_hull_meV_per_atom": 64, "magnetic_order": "none"}, "notes_on_the_results": {"notes": ["By Löwdin's projections, Rh's d orbitals hold 8.54 electrons, and dxy + dx²−y² − (dxz + dyz)/2 − dz² is +0.01, with z along the axis of Vzz. These counts move charge from anions to cations, so they compare only between sites with like neighbours, and to about 0.03 electron. A positive imbalance makes Vzz more positive, but uneven p orbitals, which aren't counted, often outweigh it.", "At Y1, Y2, Sn1, Sn2, Sn3 and Sn4, a coarser mesh of k-points may change the gradient by up to a quarter, or by 0.04 × 10²¹ V/m² where it is small.", "Where the asymmetry is near 1, Vzz's sign and axis say little."]}, "run_times": {"this_property": ["r²SCAN single point with electric field gradients, 2 runs (7 atoms): 16 s (1,050 k-points) and 26 s (2,400 k-points) on 16 vCPUs (AMD EPYC).", "r²SCAN single point (7 atoms, 512 k-points): 45 s on 4 vCPUs (AMD EPYC).", "Together these used 14 vCPU-minutes."]}}